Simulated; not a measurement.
{"formula": "RaReF6", "space_group": "R-3m", "property": "magnetic ground state among collinear orders", "method": {"name": "r²SCAN", "program": "dft", "known_error": "On insulators without a U in our tests, it told rightly whether a magnet has a net moment or is an antiferromagnet in 124 of 135, missed measured ordered moments by 0.4 μB on average, and gave an order to 9 of 22 that really have none."}, "notes": ["The moments are spins alone, and a site's is that within a sphere whose radius is about 0.4 of its atom's shortest bond. That holds only a third to three quarters of a 4d or 5d ion's spin.", "The values with spin–orbit coupling rest on a further run, with no atom moved and the spins started along c. All the others leave it out.", "Nearly all the compounds of Ra from which the hull is built are copies of like elements' compounds, so a missing competing phase is likelier than usual.", "With spin–orbit coupling a gap in r²SCAN is usually too narrow, so it needn't be nearer the real one than the gap without.", "The magnetic orders were compared without spin–orbit coupling, which is strong on Re, and can change which is lowest."], "caution": "Some of these results are doubtful; see the notes after them.", "values": {"magnetic_order": "ferromagnetic", "kind_of_order_is_decided_in_this_method": false, "net_moment_μB_per_formula_unit": 3.0, "magnetisation_T": 0.28, "site_moments_μB": {"Re": 1.48, "F": 0.07}, "with_spin_orbit": {"sizes_of_spin_moments_μB": {"Re": 1.45}, "net_spin_moment_μB_per_formula_unit": 2.95}, "without_it_on_the_same_k_points": {"sizes_of_spin_moments_μB": {"Re": 1.48}, "net_spin_moment_μB_per_formula_unit": 3.0}, "list_of_orders": [{"order": "parallel spins", "energy_meV_per_magnetic_atom": 0}, {"order": "spins opposed in 1/3 of the Re–Re pairs at 5.06 Å", "energy_meV_per_magnetic_atom": 0.0}, {"order": "spins opposed in half of the Re–Re pairs at 5.06 Å", "energy_meV_per_magnetic_atom": 0.1}, {"order": "spins opposed in 2/3 of the Re–Re pairs at 5.06 Å", "energy_meV_per_magnetic_atom": 0.1}, {"order": "spins opposed in all of the Re–Re pairs at 5.06 Å", "energy_meV_per_magnetic_atom": 0.2}]}, "structure": {"cell": {"a": 7.617, "c": 7.519}, "sites": [["Ra", "3a", 0, 0, 0], ["Re", "3b", 0, 0, 0.5], ["F", "18h", 0.1163, 0.8837, 0.6624]], "relaxed_in": "r²SCAN", "starting_structure": "a guess, made by putting other elements into another crystal's structure, with its cell estimated from like compounds, by learned potentials and a fit to DFT's volumes"}, "ground_state": {"method": "r²SCAN", "program": "dft", "energy_above_hull_meV_per_atom": 0}, "notes_on_the_results": {"notes": ["By their coarse meshes of k-points, the list's energies can be several meV off.", "The lowest orders that were compared lie within 1 meV per magnetic atom of each other, so in this method the crystal would order only below about 10 K, if at all, unless other pairs of spins couple more strongly.", "The magnetic order is undecided, since the lowest states are too close to rank with confidence. One of them has opposed spins and no net moment, and the values are for another.", "This is the lowest state found from six collinear starts. The list's distances and energies, per Re, are from rougher runs with fewer k-points, on the structure relaxed from parallel spins. With the full k-points, and relaxed only where that promised a gain, the best other state lies within 0.1 meV per Re of it. The gap depends on the order: in r²SCAN and on the same k-points, another state, with opposed spins and no net moment, has a gap that is 0.08 eV wider. The list leaves out the state without moments, which lies at +2038.", "Without a U, the gap in r²SCAN of a compound with moments on an open d shell can be several times too narrow."]}}